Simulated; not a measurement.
{"material": "R-3m KBiS₂(10-14) on F-43m YNiSb(110)", "family": "junctions of semiconductors and insulators", "design": {"substrate": "YNiSb", "film": "KBiS2", "fit": 1}, "method": "One abrupt interface between two stoichiometric slabs in vacuum, at 0 K, with the film strained to the substrate. Indices are on the axes of each space group's standard setting. Each crystal was relaxed beforehand in r²SCAN+rVV10 in VASP. The learned potential PET-MAD ranked its faces and endings, and with D3 chose the arrangement, and but for magnetic metals and some other magnets set the film's thinning and inner displacements and each slab's far face, which DFT holds as they are. r²SCAN+rVV10 in our DFT code (PAW, 480 eV, dipole correction) relaxed up to 6 Å on each side of the interface, and the same atoms of each slab alone, for up to three pairs of endings. The values are those of the pair with the highest work of separation less the cost of its two cuts, which is the potential's less what the bare slabs gain in DFT. Band edges are those of the unstrained bulk crystals in HSE06, plus any spin–orbit shift, lined up by the atoms' potentials in each slab's middle, and followed to the interface along any field there. The spin–orbit shifts of KBiS₂ are HSE06's own, on that build. They're how far the whole zone's edges move, against the mean potential, when the coupling is turned on. The spin–orbit shifts of YNiSb are from r²SCAN in VASP.", "check_against_measurements": {"summary": "The valence offsets were compared with published measurements on 103 pairs, whatever face was measured, and the conduction offsets on 40, many of them derived from measured gaps. They were 0.91 and 0.93 eV off (root mean square). Half of the valence offsets were within 0.38 eV, but 19 missed by over 1 eV, and the worst by 3.9 eV. Sorted afterwards, those with a face that is said to be made neutral by a partly filled plane, or with a warning of a field, did no better than predicting no change, and those with a gap of over 6 eV were about 1.2 eV off. The work and the dipole are unchecked. About a fifth of the library was added after this comparison: most of its magnets, ordered alloys and semimetals, every crystal of over 24 atoms, and those with Pr, Nd or a noble gas.", "properties": {"valence offset": {"bar": "missed, with a mean error in a change of 0.92 eV, against a bar of 0.35 and 1.76 for predicting no change", "least_change_taken_as_resolved": "0.95 eV"}, "conduction offset": {"bar": "missed, with a mean error in a change of 0.70 eV, against a bar of 0.35 and 1.42 for predicting no change", "least_change_taken_as_resolved": "0.95 eV"}}}, "known_limit": "Our DFT code often warns that a k-mesh, which is shifted off Γ, lacks the crystal's symmetry. For 107 bulk crystals with that warning, the HSE06 gaps were within 0.1 eV of VASP's. Its effect on the slabs is untested.", "warnings": ["Nothing tests how far the two crystals would react in time, or whether this interface could be grown. Other faces, endings or oxygen contents can give very different values."], "caution": "Some of these results are doubtful; see the notes after them.", "substrate": {"formula": "YNiSb", "space_group": "F-43m", "lattice_lengths_A": [6.312, 6.312, 6.312], "face": "(110)", "cells_in_the_ending": 1, "outer_planes_before_relaxing": "YNiSb, YNiSb at 2.2 Å", "on_the_relaxed_bare_face": "each element's outermost atom lies at a depth of 0.0 Å for Sb, 0.1 Å for Y and 0.3 Å for Ni", "hse06_gap_eV": 0.4, "r2scan_rvv10_gap_without_spin_orbit_coupling_eV": 0.4, "spin_orbit_coupling_included": true, "bare_ionisation_energy_eV": 3.81, "bare_electron_affinity_eV": 3.41}, "film": {"formula": "KBiS2", "space_group": "R-3m", "lattice_lengths_A": [4.108, 4.108, 22.064], "face": "(10-14)", "cells_in_the_ending": 1, "outer_planes_before_relaxing": "KBiS₂, KBiS₂ at 3.1 Å", "on_the_relaxed_bare_face": "each element's outermost atom lies at a depth of 0.0 Å for K, 0.1 Å for S and 0.3 Å for Bi", "note": "The lattice lengths are the unstrained crystal's, and the bare levels the strained film's.", "hse06_gap_eV": 1.55, "r2scan_rvv10_gap_without_spin_orbit_coupling_eV": 1.78, "spin_orbit_coupling_included": true, "bare_ionisation_energy_eV": 5.2, "bare_electron_affinity_eV": 3.66}, "fit": "3 cells of KBiS₂(10-14) on 4 of YNiSb(110), with [20-2-1] along [1-10], in 112.7 Å² and 204 atoms; the film is strained by +2.4% and +2.0% in the plane and −0.6% along its normal", "values": {"valence_offset_eV": null, "conduction_offset_eV": null, "work_of_separation_J_per_m2": 1.31, "shortest_distance_across_A": 2.3, "interface_dipole_eV": null, "alignment": null}, "standard_errors": {"valence_offset_eV": null, "conduction_offset_eV": null, "interface_dipole_eV": null}, "definitions": {"valence_offset_eV": "The film's valence edge less the substrate's.", "conduction_offset_eV": "The film's conduction edge less the substrate's.", "work_of_separation_J_per_m2": "The energy to part the interface into two relaxed slabs, with the film still strained.", "shortest_distance_across_A": "The shortest distance between an atom of the substrate and one of the film.", "interface_dipole_eV": "How far joining raises the film's levels against the substrate's, from where a common vacuum level puts them.", "standard_errors": "Rough allowances for tied endings, a field in a slab, charge in r²SCAN's bands or a semimetal's gap on the k-mesh. They aren't statistical, and leave out the method's own error."}, "search": ["the learned potential PET-MAD, with D3's dispersion, relaxed 32 placings, and has a work of separation of 1.36 J/m² for this one", "YNiSb ends, before relaxing and in one cell of its face, in YNiSb, YNiSb at 2.2 Å", "KBiS₂ ends, before relaxing and in one cell of its face, in KBiS₂, KBiS₂ at 3.1 Å"], "other_endings": [], "bonding": "shortest distance across 2.30 Å (S–Ni, the film's atom first); contacts within 1.17 times their covalent radii and 0.7 Å of both atoms' shortest: S–Ni 3.5 per nm² at 2.30–2.39 Å, Bi–Ni 0.9 per nm² at 2.61 Å, S–Y 7.1 per nm² at 2.72–2.86 Å, Bi–Sb 1.8 per nm² at 3.03–3.08 Å, Bi–Y 0.9 per nm² at 3.17 Å, K–Sb 2.7 per nm² at 3.61–3.86 Å", "structure": {"cell_A": [[8.927, 0.0, 0.0], [0.0, 12.624, 0.0], [0.0, 0.0, 56.0]], "symbols": "Y Ni Sb Y Ni Sb Y Ni Sb Y Ni Sb Y Ni Sb Y Ni Sb Y Ni Sb Y Ni Sb Y Ni Sb Y Ni Sb Y Ni Sb Y Ni Sb Y Ni Sb Y Ni Sb Y Ni Sb Y Ni Sb Y Ni Sb Y Ni Sb Y Ni Sb Y Ni Sb Y Ni Sb Y Ni Sb Y Ni Sb Y Ni Sb Y Ni Sb Y Ni Sb Y Ni Sb Y Ni Sb Y Ni Sb Y Ni Sb Y Ni Sb Y Ni Sb Y Ni Sb Y Ni Sb Y Ni Sb Y Ni Sb Y Ni Sb Y Ni Sb Y Ni Sb Y Ni Sb S K Bi S S K Bi S S K Bi S S K Bi S S K Bi S S K Bi S S K Bi S S K Bi S S K Bi S S K Bi S S K Bi S S K Bi S S K Bi S S K Bi S S K Bi S S K Bi S S K Bi S S K Bi S S K Bi S S K Bi S S K Bi S", "substrate_atoms": 120, "positions_from_the_learned_potential_A": [[2.23, 3.2, 7.31], [8.92, 1.51, 7.5], [2.23, 0.06, 7.25], [0.0, 12.62, 9.56], [2.23, 4.71, 9.55], [8.92, 3.17, 9.53], [2.23, 3.16, 11.78], [0.0, 1.58, 11.78], [2.23, 0.0, 11.78], [0.0, 0.0, 14.01], [2.23, 4.73, 14.01], [0.0, 3.16, 14.01], [2.23, 3.16, 16.24], [0.0, 1.58, 16.24], [2.23, 0.0, 16.24], [0.0, 0.0, 18.48], [2.23, 4.73, 18.48], [0.0, 3.16, 18.48], [2.23, 3.16, 20.71], [0.0, 1.58, 20.71], [2.23, 0.0, 20.71], [0.0, 0.01, 22.93], [2.23, 4.73, 22.94], [0.0, 3.15, 22.94], [2.22, 3.16, 25.21], [0.0, 1.57, 25.17], [2.22, 12.62, 25.16], [0.01, 0.16, 27.51], [2.26, 4.75, 27.39], [8.92, 3.27, 27.43], [2.23, 9.51, 7.31], [8.92, 7.82, 7.5], [2.23, 6.38, 7.25], [0.0, 6.31, 9.56], [2.23, 11.02, 9.55], [8.92, 9.48, 9.53], [2.23, 9.47, 11.78], [0.0, 7.89, 11.78], [2.23, 6.31, 11.78], [0.0, 6.31, 14.01], [2.23, 11.05, 14.01], [0.0, 9.47, 14.01], [2.23, 9.47, 16.24], [0.0, 7.89, 16.24], [2.23, 6.31, 16.24], [0.0, 6.31, 18.48], [2.23, 11.05, 18.48], [0.0, 9.47, 18.48], [2.23, 9.47, 20.71], [0.0, 7.89, 20.71], [2.23, 6.31, 20.71], [0.0, 6.3, 22.94], [2.23, 11.06, 22.9], [8.92, 9.47, 22.9], [2.23, 9.44, 25.06], [8.93, 7.89, 25.15], [2.25, 6.3, 25.17], [0.04, 6.42, 27.46], [2.23, 11.04, 27.29], [0.07, 9.59, 27.27], [6.69, 3.2, 7.31], [4.46, 1.51, 7.5], [6.7, 0.06, 7.25], [4.46, 12.62, 9.56], [6.69, 4.71, 9.55], [4.46, 3.17, 9.53], [6.69, 3.16, 11.78], [4.46, 1.58, 11.78], [6.69, 0.0, 11.78], [4.46, 0.0, 14.01], [6.69, 4.73, 14.01], [4.46, 3.16, 14.01], [6.69, 3.16, 16.24], [4.46, 1.58, 16.24], [6.69, 0.0, 16.24], [4.46, 0.0, 18.48], [6.69, 4.73, 18.48], [4.46, 3.16, 18.48], [6.69, 3.16, 20.71], [4.46, 1.58, 20.71], [6.69, 0.0, 20.71], [4.47, 0.02, 22.94], [6.7, 4.74, 22.94], [4.46, 3.16, 22.95], [6.71, 3.17, 25.21], [4.47, 1.58, 25.19], [6.71, 0.01, 25.16], [4.46, 0.08, 27.43], [6.67, 4.8, 27.37], [4.47, 3.28, 27.44], [6.69, 9.51, 7.31], [4.46, 7.82, 7.5], [6.7, 6.38, 7.25], [4.46, 6.31, 9.56], [6.69, 11.02, 9.55], [4.46, 9.48, 9.53], [6.69, 9.47, 11.78], [4.46, 7.89, 11.78], [6.69, 6.31, 11.78], [4.46, 6.31, 14.01], [6.69, 11.05, 14.01], [4.46, 9.47, 14.01], [6.69, 9.47, 16.24], [4.46, 7.89, 16.24], [6.69, 6.31, 16.24], [4.46, 6.31, 18.48], [6.69, 11.05, 18.48], [4.46, 9.47, 18.48], [6.69, 9.47, 20.71], [4.46, 7.89, 20.71], [6.69, 6.31, 20.71], [4.47, 6.31, 22.93], [6.7, 11.06, 22.91], [4.47, 9.47, 22.9], [6.7, 9.46, 25.09], [4.47, 7.88, 25.15], [6.68, 6.32, 25.18], [4.43, 6.45, 27.52], [6.71, 10.98, 27.3], [4.41, 9.58, 27.27], [8.41, 3.13, 48.65], [5.87, 5.23, 48.75], [1.27, 5.26, 48.45], [3.42, 3.13, 48.43], [1.37, 5.24, 45.86], [7.79, 3.14, 45.62], [3.46, 3.14, 45.77], [5.34, 5.24, 45.56], [3.36, 3.14, 42.78], [0.86, 5.25, 42.66], [5.33, 5.24, 42.65], [7.3, 3.14, 42.52], [5.33, 5.25, 39.81], [2.83, 3.14, 39.68], [7.29, 3.14, 39.68], [0.34, 5.24, 39.55], [7.29, 3.14, 36.84], [4.79, 5.25, 36.71], [0.33, 5.24, 36.71], [2.3, 3.14, 36.58], [0.4, 5.28, 33.85], [6.78, 3.11, 33.9], [2.35, 3.0, 33.84], [4.39, 5.27, 33.62], [2.55, 3.18, 30.99], [8.91, 1.36, 30.78], [4.49, 1.5, 30.24], [6.31, 3.26, 30.96], [8.41, 7.34, 48.65], [5.87, 9.44, 48.75], [1.27, 9.47, 48.45], [3.42, 7.34, 48.43], [1.37, 9.45, 45.86], [7.79, 7.34, 45.62], [3.46, 7.35, 45.77], [5.34, 9.45, 45.56], [3.36, 7.35, 42.78], [0.86, 9.45, 42.66], [5.33, 9.45, 42.65], [7.3, 7.34, 42.52], [5.33, 9.45, 39.81], [2.83, 7.35, 39.68], [7.29, 7.34, 39.68], [0.34, 9.45, 39.55], [7.29, 7.35, 36.84], [4.79, 9.45, 36.71], [0.33, 9.45, 36.71], [2.3, 7.34, 36.58], [0.35, 9.34, 33.82], [6.81, 7.39, 33.67], [2.23, 7.42, 33.93], [4.24, 9.53, 33.55], [2.23, 6.38, 29.1], [0.0, 4.94, 30.75], [4.4, 5.01, 31.01], [6.7, 6.38, 29.08], [8.41, 11.55, 48.65], [5.87, 1.03, 48.75], [1.27, 1.05, 48.45], [3.42, 11.55, 48.43], [1.37, 1.03, 45.86], [7.79, 11.55, 45.62], [3.46, 11.56, 45.77], [5.34, 1.03, 45.56], [3.36, 11.56, 42.78], [0.86, 1.04, 42.66], [5.33, 1.03, 42.65], [7.3, 11.55, 42.52], [5.33, 1.04, 39.81], [2.83, 11.56, 39.68], [7.29, 11.55, 39.68], [0.34, 1.03, 39.55], [7.29, 11.56, 36.84], [4.79, 1.04, 36.71], [0.33, 1.03, 36.71], [2.3, 11.55, 36.58], [0.35, 1.13, 33.85], [6.83, 11.52, 33.58], [2.55, 11.55, 33.91], [4.27, 0.93, 33.7], [2.22, 12.4, 29.13], [2.32, 9.38, 30.27], [6.72, 9.23, 29.22], [6.72, 12.35, 29.15]], "relaxed_positions_A": [[2.23, 3.2, 7.31], [8.92, 1.51, 7.5], [2.23, 0.06, 7.25], [0.0, 12.62, 9.56], [2.23, 4.71, 9.55], [8.92, 3.17, 9.53], [2.23, 3.16, 11.78], [0.0, 1.58, 11.78], [2.23, 0.0, 11.78], [0.0, 0.0, 14.01], [2.23, 4.73, 14.01], [0.0, 3.16, 14.01], [2.23, 3.16, 16.24], [0.0, 1.58, 16.24], [2.23, 0.0, 16.24], [0.0, 0.0, 18.48], [2.23, 4.73, 18.48], [0.0, 3.16, 18.48], [2.23, 3.16, 20.71], [0.0, 1.58, 20.71], [2.23, 0.0, 20.71], [0.0, 0.01, 22.94], [2.23, 4.73, 22.95], [-0.0, 3.15, 22.95], [2.21, 3.15, 25.22], [-0.0, 1.55, 25.18], [2.22, 12.62, 25.17], [0.02, 0.15, 27.53], [2.27, 4.75, 27.39], [8.92, 3.27, 27.45], [2.23, 9.51, 7.31], [8.92, 7.82, 7.5], [2.23, 6.38, 7.25], [0.0, 6.31, 9.56], [2.23, 11.02, 9.55], [8.92, 9.48, 9.53], [2.23, 9.47, 11.78], [0.0, 7.89, 11.78], [2.23, 6.31, 11.78], [0.0, 6.31, 14.01], [2.23, 11.05, 14.01], [0.0, 9.47, 14.01], [2.23, 9.47, 16.24], [0.0, 7.89, 16.24], [2.23, 6.31, 16.24], [0.0, 6.31, 18.48], [2.23, 11.05, 18.48], [0.0, 9.47, 18.48], [2.23, 9.47, 20.71], [0.0, 7.89, 20.71], [2.23, 6.31, 20.71], [-0.0, 6.3, 22.95], [2.23, 11.06, 22.91], [8.92, 9.47, 22.9], [2.23, 9.45, 25.06], [8.93, 7.88, 25.17], [2.25, 6.3, 25.19], [0.04, 6.43, 27.49], [2.23, 11.05, 27.28], [0.09, 9.58, 27.28], [6.69, 3.2, 7.31], [4.46, 1.51, 7.5], [6.7, 0.06, 7.25], [4.46, 12.62, 9.56], [6.69, 4.71, 9.55], [4.46, 3.17, 9.53], [6.69, 3.16, 11.78], [4.46, 1.58, 11.78], [6.69, 0.0, 11.78], [4.46, 0.0, 14.01], [6.69, 4.73, 14.01], [4.46, 3.16, 14.01], [6.69, 3.16, 16.24], [4.46, 1.58, 16.24], [6.69, 0.0, 16.24], [4.46, 0.0, 18.48], [6.69, 4.73, 18.48], [4.46, 3.16, 18.48], [6.69, 3.16, 20.71], [4.46, 1.58, 20.71], [6.69, 0.0, 20.71], [4.46, 0.02, 22.96], [6.7, 4.73, 22.95], [4.47, 3.16, 22.96], [6.71, 3.16, 25.22], [4.47, 1.57, 25.23], [6.71, -0.01, 25.18], [4.45, 0.06, 27.45], [6.66, 4.79, 27.36], [4.47, 3.3, 27.44], [6.69, 9.51, 7.31], [4.46, 7.82, 7.5], [6.7, 6.38, 7.25], [4.46, 6.31, 9.56], [6.69, 11.02, 9.55], [4.46, 9.48, 9.53], [6.69, 9.47, 11.78], [4.46, 7.89, 11.78], [6.69, 6.31, 11.78], [4.46, 6.31, 14.01], [6.69, 11.05, 14.01], [4.46, 9.47, 14.01], [6.69, 9.47, 16.24], [4.46, 7.89, 16.24], [6.69, 6.31, 16.24], [4.46, 6.31, 18.48], [6.69, 11.05, 18.48], [4.46, 9.47, 18.48], [6.69, 9.47, 20.71], [4.46, 7.89, 20.71], [6.69, 6.31, 20.71], [4.47, 6.31, 22.94], [6.69, 11.06, 22.93], [4.47, 9.47, 22.9], [6.7, 9.44, 25.11], [4.46, 7.88, 25.16], [6.68, 6.31, 25.19], [4.43, 6.47, 27.54], [6.7, 10.96, 27.31], [4.39, 9.56, 27.28], [8.38, 3.13, 48.66], [5.83, 5.23, 48.76], [1.24, 5.26, 48.46], [3.38, 3.13, 48.44], [1.34, 5.24, 45.87], [7.76, 3.14, 45.63], [3.43, 3.14, 45.78], [5.31, 5.24, 45.57], [3.33, 3.14, 42.8], [0.83, 5.25, 42.67], [5.29, 5.24, 42.66], [7.26, 3.14, 42.53], [5.29, 5.25, 39.82], [2.79, 3.14, 39.69], [7.26, 3.14, 39.69], [0.3, 5.24, 39.56], [7.26, 3.14, 36.85], [4.76, 5.25, 36.72], [0.3, 5.24, 36.72], [2.27, 3.14, 36.59], [0.38, 5.29, 33.88], [6.75, 3.14, 33.9], [2.36, 2.99, 33.82], [4.37, 5.32, 33.59], [2.56, 3.14, 31.0], [8.92, 1.35, 30.8], [4.53, 1.42, 30.3], [6.31, 3.24, 30.96], [8.38, 7.34, 48.66], [5.83, 9.44, 48.76], [1.24, 9.46, 48.46], [3.38, 7.34, 48.44], [1.34, 9.45, 45.87], [7.76, 7.34, 45.63], [3.43, 7.35, 45.78], [5.31, 9.45, 45.57], [3.33, 7.35, 42.8], [0.83, 9.45, 42.67], [5.29, 9.45, 42.66], [7.26, 7.34, 42.53], [5.29, 9.45, 39.82], [2.79, 7.35, 39.69], [7.26, 7.34, 39.69], [0.3, 9.45, 39.56], [7.26, 7.35, 36.85], [4.76, 9.45, 36.72], [0.3, 9.45, 36.72], [2.27, 7.34, 36.59], [0.35, 9.38, 33.88], [6.81, 7.42, 33.63], [2.23, 7.39, 33.9], [4.22, 9.54, 33.59], [2.23, 6.38, 29.13], [0.02, 4.93, 30.76], [4.38, 5.03, 30.94], [6.71, 6.39, 29.1], [8.38, 11.55, 48.66], [5.83, 1.03, 48.76], [1.24, 1.05, 48.46], [3.38, 11.55, 48.44], [1.34, 1.03, 45.87], [7.76, 11.55, 45.63], [3.43, 11.56, 45.78], [5.31, 1.03, 45.57], [3.33, 11.56, 42.8], [0.83, 1.04, 42.67], [5.29, 1.03, 42.66], [7.26, 11.55, 42.53], [5.29, 1.04, 39.82], [2.79, 11.56, 39.69], [7.26, 11.55, 39.69], [0.3, 1.03, 39.56], [7.26, 11.56, 36.85], [4.76, 1.04, 36.72], [0.3, 1.03, 36.72], [2.27, 11.55, 36.59], [0.34, 1.14, 33.88], [6.81, 11.54, 33.53], [2.5, 11.54, 33.93], [4.24, 0.94, 33.75], [2.22, 12.39, 29.15], [2.35, 9.39, 30.26], [6.74, 9.21, 29.24], [6.72, 12.35, 29.16]], "largest_force_eV_per_A": 0.025}, "notes_on_the_results": {"warnings": ["The slab of KBiS₂ carries a field. The values are less sure for that.", "The joined cell has rearranged, moving an atom of Bi in KBiS₂ by 2.9 Å, and another search could end elsewhere.", "The crystals have begun to react or mix, and the values include that. These atoms have lost at least half of their shortest bonds to their own crystal, and are bonded to the other: 1 Bi of KBiS₂ (from S to Ni).", "The comparison with measurements had no search of the whole zone, and took every spin–orbit shift from r²SCAN, so it doesn't test how the edges of KBiS₂ are found here."], "why_null": "Values of valence_offset_eV, conduction_offset_eV, interface_dipole_eV and alignment that aren't known to be sound are left out."}, "run_times": ["structure search with the learned potential PET-MAD and D3 (204 atoms): 541 s on 16 vCPUs (AMD EPYC).", "r²SCAN+rVV10 potentials and edges of a bulk crystal in our DFT code, 2 runs (3 to 4 atoms): 5 to 7 s each on 16 vCPUs (AMD EPYC, Intel Xeon).", "HSE06 band edges of a bulk crystal in our DFT code, 2 runs (3 to 4 atoms): 7 s each on 16 vCPUs (AMD EPYC).", "r²SCAN+rVV10 relaxation of a slab in our DFT code, 3 runs (84 to 204 atoms): 108 to 1,116 s each on 16 vCPUs (AMD EPYC, Intel Xeon).", "r²SCAN+rVV10 single point of a slab in our DFT code (204 atoms): 203 s on 60 vCPUs (Intel Xeon).", "r²SCAN+rVV10 single point of a slab in our DFT code, 2 runs (84 to 120 atoms): 42 to 202 s each on 16 vCPUs (AMD EPYC, Intel Xeon).", "HSE06 band edges of YNiSb, at listed points and over the zone, in our DFT code (3 atoms): 9 s on 16 vCPUs (AMD EPYC).", "HSE06 band edges of KBiS₂, at listed points and over the zone, in our DFT code (4 atoms): 15 s on 16 vCPUs (AMD EPYC).", "HSE06 band edges of KBiS₂ over the zone, without and with spin–orbit coupling, each started from r²SCAN, in our DFT code (4 atoms): 42 s on 16 vCPUs (Intel Xeon)."]}